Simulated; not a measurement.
{"property": "ideal shear strength", "host": "BAs", "host_structure": "zinc-blende", "load": "shear on (1 1 0) along [0 0 1]", "series": ["Ideal strengths of zinc-blende BAs", "The ideal strength of zinc-blende crystals in shear on (1 1 0) along [0 0 1]"], "definition": "The crystal's (1 1 0) planes, whose normal is z, are sheared evenly towards [0 0 1], which is x, with its atoms and the other five stresses relaxed. The ideal strength is the first peak of the true stress against the engineering strain, along a path that keeps the cell's periodicity and the symmetry that the load leaves. It is an upper bound for a crystal with no defects, and real ones usually fail far below it.", "method": "r²SCAN, PBEsol and RPBE each relaxed the crystal and followed its own path, in VASP 6.6.1 (a patched build), in a cell of 2 atoms with 10,648 k-points and Gaussian smearing of 0.1 eV. All values are from plane waves to 600 eV and the PAW datasets B_GW and As_d. Stresses were corrected for the basis's Pulay stress. An optimiser of ours relaxed whatever the load's symmetry leaves free, until what was left should change the stress by about 1% or 0.02 GPa, though a point, even the peak, can be some 6% high where the crystal is about to give way. The highest point was then nudged, within that symmetry, and relaxed again more tightly. A fall of under 2% or 0.03 GPa isn't counted as a peak. The peak is the highest calculated point, so its strain can be off by half a step, and its stress can be about 2% low. HSE06 is a single point at r²SCAN's peak, on 216 k-points. Its stress is the slope of its energy along that path, with r²SCAN's change to the finer mesh added, so it only estimates its own peak. The runs had no spin, and at the highest stress a start from parallel moments found no lower state. r²SCAN's path was tested near its highest stress, and further back if it was unstable there. The test took the phonons by finite displacements (Phonopy), at the 16 wavevectors of a supercell of 32 atoms with 96 k-points, and long waves in every direction from the elastic constants under that stress. It misses instabilities at other wavevectors, and any that has healed by that strain. Wavevectors are in the conventional cell's reciprocal vectors. Gaps are those on the k-mesh. There is no spin–orbit coupling, zero-point motion or temperature.", "known_errors": "On the cases calculated so far, the main method missed its check against published measurements, most of them taken from abstracts or at second hand: a crystal's lowest limit in shear differed from the stress at an indenter's first pop-in by 38% (1.9 GPa) at the median of 22 crystals, and was the higher in 12, and the order was right in 83% of the pairs whose measurements differ by over 30%. In a sample of cases, a finer k-mesh with less smearing moved most peaks by under 1%, but several metals' by up to 7%. Where a curve pauses, the mesh can also decide whether that pause counts as the first peak, and so change the value severalfold. Single points in a second code, our DFT code, on the same structures gave most peak stresses within 2%, and all over 1 GPa within 6%. Where PBEsol's peak was estimated in the same way as HSE06's, as a test, it missed that functional's own by 1% at the median, but by over 10% in a few cases.", "peak_stress_GPa": {"r2SCAN": 30.0, "PBEsol": 31.1, "RPBE": 26.3, "HSE06": 32.6}, "agreement": "The methods span 6.3 GPa, or 21% of their mean size.", "strain_at_the_peak_percent": {"r2SCAN": 24.5, "PBEsol": 24.5, "RPBE": 23.2}, "how_the_path_ends": {"r2SCAN, PBEsol and RPBE": "The stress passes through a smooth peak."}, "earlier_instability": "In r²SCAN no tested phonon or long wave is clearly unstable at a strain of 21.0%, where the stress is 97% of its highest.", "peak_stress_over_modulus_under_this_load_r2SCAN": 0.191, "unstrained_crystal": {"space_group": "F-43m (216)", "conventional_cell_to_which_the_indices_refer": {"r2SCAN": {"a_ang": 4.786}, "PBEsol": {"a_ang": 4.767}, "RPBE": {"a_ang": 4.839}}, "modulus_under_this_load_from_the_elastic_constants_r2SCAN_GPa": 157, "the_same_from_a_parabola_through_the_path's_first_three_points_r2SCAN_GPa": 157, "structure_r2SCAN": {"cell_ang": [[2.393, -1.692, 1.692], [2.393, 1.692, 1.692], [0.0, 0.0, 3.384]], "atoms_ang": ["B 0.000 0.000 0.000", "As 1.196 0.000 1.692"]}}, "path_r2SCAN": {"columns": ["strain_percent", "stress_GPa", "energy_meV_per_atom", "volume_change_percent", "strain_along_z_percent", "the_B–As_bond_that_stretches_most_ang", "gap_eV"], "rows": ["0.0 | 0.0 | 0.0 | 0.0 | 0.0 | 2.072 | 1.37", "1.4 | 2.19 | 1.3 | 0.0 | 0.0 | 2.082 | 1.3", "3.5 | 5.47 | 8.2 | 0.1 | 0.0 | 2.097 | 1.18", "7.0 | 10.9 | 32.7 | 0.3 | 0.2 | 2.126 | 0.87", "10.5 | 16.1 | 73.2 | 0.7 | 0.4 | 2.16 | 0.53", "14.0 | 21.1 | 129.1 | 1.3 | 0.8 | 2.199 | 0.23", "17.5 | 25.6 | 199.4 | 2.1 | 1.4 | 2.248 | 0.0", "21.0 | 29.1 | 281.5 | 3.4 | 2.3 | 2.31 | 0.0", "23.6 | 30.0 | 347.1 | 5.2 | 3.6 | 2.383 | 0.0", "24.5 | 30.0 | 368.6 | 5.9 | 4.1 | 2.409 | 0.0", "26.2 | 29.2 | 410.9 | 7.6 | 5.4 | 2.476 | 0.0", "28.0 | -1.15 | 407.0 | 27.6 | 16.7 | 3.336 | 0.86"]}, "tests_of_stability_r2SCAN": {"columns": ["strain_percent", "lowest_phonon", "stiffness_of_the_softest_long_wave_GPa"], "rows": ["21.0 | 4.36 THz at q = (0, 0.5, -0.5) | 58.8"]}, "path_PBEsol_strain_percent_and_stress_GPa": "0.0 0.0; 1.4 2.1; 3.5 5.26; 7.0 10.5; 10.5 15.6; 14.0 20.5; 17.5 24.9; 21.0 28.8; 24.5 31.1; 28.0 30.3", "path_RPBE_strain_percent_and_stress_GPa": "0.0 0.0; 1.4 1.97; 3.5 4.93; 7.0 9.79; 10.5 14.5; 14.0 18.9; 17.5 22.8; 21.0 25.9; 23.2 26.3; 24.5 26.2; 25.4 25.8; 26.2 24.8; 28.0 -1.27", "at_the_highest_stress_r2SCAN": {"space_group": "Cm (8)", "stresses_xx_yy_zz_yz_xz_xy_GPa_tension_positive": [0.03, 0.0, -0.01, 0.0, 30.0, 0.0], "bonds_in_the_cell_with_their_lengths_unstrained_and_here_ang": ["1 B–As: 2.07 to 2.41", "2 B–As: 2.07 to 2.06", "1 B–As: 2.07 to 1.98"], "structure": {"cell_ang": [[2.825, -1.709, 1.761], [2.825, 1.709, 1.761], [0.829, 0.0, 3.523]], "atoms_ang": ["B -0.026 0.000 0.014", "As 1.646 0.000 1.748"]}}, "gaps_there_on_HSE06's_mesh_eV": {"HSE06": 0.31, "r2SCAN": 0.16}, "run_times": ["r²SCAN relaxation of the crystal, in VASP (2 atoms): 215 s on 16 vCPUs (AMD EPYC).", "r²SCAN relaxations along the path, in VASP, 4 runs (2 atoms): 1,319 to 4,867 s each on 16 vCPUs (AMD EPYC).", "r²SCAN single point at the peak, and a trial of moments, in VASP (2 atoms): 397 s on 16 vCPUs (AMD EPYC).", "HSE06 single point at the peak, in VASP (2 atoms): 244 s on 32 vCPUs (AMD EPYC).", "r²SCAN single point at the peak, in VASP (2 atoms): 29 s on 16 vCPUs (AMD EPYC).", "r²SCAN phonons and stiffness of the unstrained crystal, in VASP (32 atoms): 1,911 s on 32 vCPUs (AMD EPYC).", "r²SCAN phonons and stiffness of the strained crystal, in VASP (32 atoms): 4,248 s on 32 vCPUs (AMD EPYC).", "PBEsol relaxation of the crystal, in VASP (2 atoms): 19 s on 16 vCPUs (Intel Xeon).", "PBEsol relaxations along the path, in VASP (2 atoms): 1,079 s on 16 vCPUs (Intel Xeon).", "RPBE relaxation of the crystal, in VASP (2 atoms): 25 s on 16 vCPUs (AMD EPYC).", "RPBE relaxations along the path, in VASP, 2 runs (2 atoms): 553 to 1,925 s each on 16 vCPUs (AMD EPYC)."]}